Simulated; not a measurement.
{"formula": "MnRuAl12", "space_group": "Amm2", "property": "altermagnetism and spin splitting", "method": {"name": "r²SCAN", "program": "dft", "known_error": "Its classing of a given order agreed with a second analysis for all 137 antiferromagnets in our tests, so it is as sure as the calculated order and structure."}, "notes": ["In the calculated order, spins are opposed in half of the Mn–Mn pairs at 4.94 Å and in all at 6.47 Å. The real crystal's pattern can be another.", "The remaining notes are on the crystal's structure and ground state.", "r²SCAN can give a metal moments that are too large, or that the real one lacks, and can choose the wrong order."], "values": {"is_altermagnet": false, "largest_spin_moment_within_a_sphere_μB": 1.08}, "structure": {"cell": {"a": 8.844, "b": 7.482, "c": 6.467}, "sites": [["Mn", "2a", 0, 0, 0], ["Ru", "2b", 0.5, 0, 0.0763], ["Al", "4c", 0.1485, 0, 0.6827], ["Al", "4c", 0.3468, 0, 0.398], ["Al", "4d", 0, 0.1822, 0.3271], ["Al", "4e", 0.5, 0.1816, 0.7414], ["Al", "8f", 0.2461, 0.1771, 0.0366]], "relaxed_in": "r²SCAN", "starting_structure": "a guess, made by putting other elements into another crystal's structure, and relaxing or resizing it with learned potentials"}, "ground_state": {"method": "r²SCAN", "program": "dft", "energy_above_hull_meV_per_atom": 7, "magnetic_order": "antiferromagnetic"}, "notes_on_the_results": {"notes": ["It isn't an altermagnet, since a translation takes one spin's atoms to the other's, which makes the two spins' bands the same at every k-point. None of the orders that were searched is one."]}}